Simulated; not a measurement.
{"series": "Selective deposition: HfCp(NMe₂)₃ [(cyclopentadienyl)tris(dimethylamido)hafnium] on a layer of CF₃COOH [trifluoroacetic acid] on each surface", "what_changes": "the surface", "about": "These values are gathered from the members' own records, and the series may have further members that aren't given here. A pair of members is compared in the methods that have both. The methods disagree on it if two put it in opposite orders, each by more than any stated margin, and it's otherwise too close to tell if one is within that margin. Signs are counted likewise. A percentage is null where the mean size is within the margin. Agreement between methods doesn't show that they're right.", "quantities": [{"quantity": "the whole precursor's adsorption energy on the full layer, in eV", "methods_and_checks": ["Plane-wave PAW DFT on slabs in the DFT code. Learned potentials proposed the structures, r²SCAN+rVV10 converged them, and any other method is a single point on those. Energies have no zero-point terms. Each member has the fastest of its searched reactions, by transition-state theory at 250 °C and 10 Pa, so the sort can change along the series. A product can fall back until its by-product leaves, or until a further step uses it up, which is assumed to take a second. An H atom that splits off an arriving molecule on a metal is assumed not to return. The layer is one packing in a small periodic cell, on an ideal slab, and a missing molecule repeats in every cell. A real layer has a range of gaps, and boundaries and dirt, and can spread aside to make room. A co-reactant can also change it, as by hydrolysing a silane's remaining ligands. So these numbers don't say whether a real film grows. No barrier in a layer has been checked against a measurement. Forty cases on layers were searched again, from another seed and with twice the effort. In r²SCAN+rVV10, 76 bound states moved by 0.06 eV on average (5% of the binding), and three were lower by 0.2 to 0.9 eV. 126 reactions' tops moved by 0.15 eV (13% of their mean distance from the gas's level): 12 were lower by 0.2 to 1.3 eV, and 14 higher by 0.2 to 1.0. So the fastest rate at 250 °C moved over a hundredfold on 17 of 75 faces. Both searches share their potentials and their rules for sites, and can miss the same path. These are calculated steps on ideal slabs, and no forecast of whether or where a film grows, even where the methods agree. A rule that we built on such steps called 22 of 50 published cases of selective deposition rightly (44%), where always saying “no selectivity” gets 25."], "members": [{"member": "amorphous HfO₂ with 6.7 OH per nm²", "r²SCAN+rVV10": -0.76, "rev-vdW-DF2": -0.55, "optB88-vdW": -0.99, "HSE06-D3(BJ)": -0.6, "ωB97M-V": -0.79}, {"member": "amorphous Si₃N₄ with 4.3 NH₂ and 4.3 NH per nm²", "r²SCAN+rVV10": -0.84, "rev-vdW-DF2": -0.58, "optB88-vdW": -1.05, "HSE06-D3(BJ)": -0.59, "ωB97M-V": -0.9}, {"member": "bare W(110)", "note": "It's held by a transfer of charge, with no bond, and so this depends on its coverage.", "r²SCAN+rVV10": -1.31, "rev-vdW-DF2": -1.15, "optB88-vdW": -1.53}]}, {"quantity": "the energy of the fastest reaction's top on the full layer, from the reactants, in eV"}, {"quantity": "the whole precursor's adsorption energy on the layer with one molecule missing, in eV", "methods_and_checks": ["Plane-wave PAW DFT on slabs in the DFT code. Learned potentials proposed the structures, r²SCAN+rVV10 converged them, and any other method is a single point on those. Energies have no zero-point terms. Each member has the fastest of its searched reactions, by transition-state theory at 250 °C and 10 Pa, so the sort can change along the series. A product can fall back until its by-product leaves, or until a further step uses it up, which is assumed to take a second. An H atom that splits off an arriving molecule on a metal is assumed not to return. The layer is one packing in a small periodic cell, on an ideal slab, and a missing molecule repeats in every cell. A real layer has a range of gaps, and boundaries and dirt, and can spread aside to make room. A co-reactant can also change it, as by hydrolysing a silane's remaining ligands. So these numbers don't say whether a real film grows. No barrier in a layer has been checked against a measurement. Forty cases on layers were searched again, from another seed and with twice the effort. In r²SCAN+rVV10, 76 bound states moved by 0.06 eV on average (5% of the binding), and three were lower by 0.2 to 0.9 eV. 126 reactions' tops moved by 0.15 eV (13% of their mean distance from the gas's level): 12 were lower by 0.2 to 1.3 eV, and 14 higher by 0.2 to 1.0. So the fastest rate at 250 °C moved over a hundredfold on 17 of 75 faces. Both searches share their potentials and their rules for sites, and can miss the same path. These are calculated steps on ideal slabs, and no forecast of whether or where a film grows, even where the methods agree. A rule that we built on such steps called 22 of 50 published cases of selective deposition rightly (44%), where always saying “no selectivity” gets 25."], "members": [{"member": "amorphous HfO₂ with 6.7 OH per nm²", "r²SCAN+rVV10": -0.96, "rev-vdW-DF2": -0.66, "optB88-vdW": -1.17, "HSE06-D3(BJ)": -0.82, "ωB97M-V": -1.02}, {"member": "amorphous SiO₂ with 4.1 OH per nm²", "r²SCAN+rVV10": -0.8, "rev-vdW-DF2": -0.66, "optB88-vdW": -1.1, "HSE06-D3(BJ)": -0.77, "ωB97M-V": -0.89}, {"member": "amorphous Si₃N₄ with 4.3 NH₂ and 4.3 NH per nm²", "r²SCAN+rVV10": -1.03, "rev-vdW-DF2": -0.89, "optB88-vdW": -1.31, "HSE06-D3(BJ)": -0.94, "ωB97M-V": -1.11}, {"member": "bare W(110)", "r²SCAN+rVV10": -1.46, "rev-vdW-DF2": -1.22, "optB88-vdW": -1.55}]}, {"quantity": "the energy of the fastest reaction's top on the layer with one molecule missing, from the reactants, in eV"}]}